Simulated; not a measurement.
{"material": "I-43d Bi₄Ge₃O₁₂(100) on P4/nmm SnO(001)", "family": "junctions of semiconductors and insulators", "design": {"substrate": "SnO", "film": "Bi4Ge3O12", "fit": 1}, "method": "One abrupt interface between two stoichiometric slabs in vacuum, at 0 K, with the film strained to the substrate. Indices are on the axes of each space group's standard setting. Each crystal was relaxed beforehand in r²SCAN+rVV10 in VASP. The learned potential PET-MAD ranked its faces and endings, and with D3 chose the arrangement, and but for magnetic metals and some other magnets set the film's thinning and inner displacements and each slab's far face, which DFT holds as they are. r²SCAN+rVV10 in our DFT code (PAW, 480 eV, dipole correction) relaxed up to 6 Å on each side of the interface, and the same atoms of each slab alone, for up to three pairs of endings. The values are those of the pair with the highest work of separation less the cost of its two cuts, which is the potential's less what the bare slabs gain in DFT. That pair's bare film is then compared, by its shape, with a table, made once beforehand, of the substrates that this library's calculations relaxed for the same cut of its face. Here the most like of them lies clearly above the lowest in a cell that tiles this one, of those with no more paired anions. So the film is also started from that lowest slab, strained to fit, and relaxed and run in the same way as the search's. It ends 0.19 J/m² lower, so the work of separation, the film's bare levels and the dipole are that film's. The field that carries the film's band edges to the interface in the joined cell is still fitted with the search's own film. Band edges are those of the unstrained bulk crystals in HSE06, plus any spin–orbit shift, lined up by the atoms' potentials in each slab's middle, and followed to the interface along any field there. The spin–orbit shifts of SnO and Bi₄Ge₃O₁₂ are HSE06's own, on that build. They're how far the whole zone's edges move, against the mean potential, when the coupling is turned on.", "check_against_measurements": {"summary": "The valence offsets were compared with published measurements on 103 pairs, whatever face was measured, and the conduction offsets on 40, many of them derived from measured gaps. They were 0.91 and 0.93 eV off (root mean square). Half of the valence offsets were within 0.38 eV, but 19 missed by over 1 eV, and the worst by 3.9 eV. Sorted afterwards, those with a face that is said to be made neutral by a partly filled plane, or with a warning of a field, did no better than predicting no change, and those with a gap of over 6 eV were about 1.2 eV off. The work and the dipole are unchecked. About a fifth of the library was added after this comparison: most of its magnets, ordered alloys and semimetals, every crystal of over 24 atoms, and those with Pr, Nd or a noble gas.", "properties": {"valence offset": {"bar": "missed, with a mean error in a change of 0.92 eV, against a bar of 0.35 and 1.76 for predicting no change", "least_change_taken_as_resolved": "0.95 eV"}, "conduction offset": {"bar": "missed, with a mean error in a change of 0.70 eV, against a bar of 0.35 and 1.42 for predicting no change", "least_change_taken_as_resolved": "0.95 eV"}}}, "warnings": ["Only those faces of Bi₄Ge₃O₁₂ that have small cells were tried, so it may have one of lower energy.", "Nothing tests how far the two crystals would react in time, or whether this interface could be grown. Other faces, endings or oxygen contents can give very different values."], "caution": "Some of these results are doubtful; see the notes after them.", "substrate": {"formula": "SnO", "space_group": "P4/nmm", "lattice_lengths_A": [3.797, 3.797, 4.771], "face": "(001)", "cells_in_the_ending": 1, "outer_planes_before_relaxing": "Sn, O₂ at 1.2 Å, Sn at 2.3 Å", "on_the_relaxed_bare_face": "each element's outermost atom lies at a depth of 0.0 Å for Sn and 1.2 Å for O", "hse06_gap_eV": 0.24, "r2scan_rvv10_gap_without_spin_orbit_coupling_eV": -0.01, "spin_orbit_coupling_included": true, "bare_ionisation_energy_eV": 4.38, "bare_electron_affinity_eV": 4.14}, "film": {"formula": "Bi4Ge3O12", "space_group": "I-43d", "lattice_lengths_A": [10.468, 10.468, 10.468], "face": "(100)", "cells_in_the_ending": 1, "outer_planes_before_relaxing": "O, Ge at 1.3 Å, O₂ at 1.7 Å, Bi₂O₂ at 2.1 Å (the cut goes through a plane of GeO₄, and leaves it partly filled, with O)", "on_the_relaxed_bare_face": "each element's outermost atom lies at a depth of 0.0 Å for O, 0.5 Å for Bi and 0.8 Å for Ge", "note": "The lattice lengths are the unstrained crystal's, and the bare levels the strained film's.", "hse06_gap_eV": 4.44, "r2scan_rvv10_gap_without_spin_orbit_coupling_eV": 4.15, "spin_orbit_coupling_included": true, "bare_ionisation_energy_eV": 7.19, "bare_electron_affinity_eV": 2.75}, "fit": "1 cell of Bi₄Ge₃O₁₂(100) on 8 of SnO(001), with [001] along [110], in 115.4 Å² and 293 atoms; the film is strained by +2.6% and +2.6% in the plane and −1.0% along its normal", "values": {"valence_offset_eV": -3.07, "conduction_offset_eV": 1.13, "work_of_separation_J_per_m2": 0.42, "shortest_distance_across_A": 2.09, "interface_dipole_eV": null, "alignment": "straddling (type I), with the lower conduction edge in SnO and the higher valence edge in SnO"}, "standard_errors": {}, "definitions": {"valence_offset_eV": "The film's valence edge less the substrate's.", "conduction_offset_eV": "The film's conduction edge less the substrate's.", "work_of_separation_J_per_m2": "The energy to part the interface into two relaxed slabs, with the film still strained.", "shortest_distance_across_A": "The shortest distance between an atom of the substrate and one of the film.", "interface_dipole_eV": "How far joining raises the film's levels against the substrate's, from where a common vacuum level puts them."}, "search": ["the learned potential PET-MAD, with D3's dispersion, relaxed 32 placings, and has a work of separation of 0.58 J/m² for this one, against its own bare slabs", "SnO ends, before relaxing and in one cell of its face, in Sn, O₂ at 1.2 Å, Sn at 2.3 Å", "Bi₄Ge₃O₁₂ ends, before relaxing and in one cell of its face, in O, Ge at 1.3 Å, O₂ at 1.7 Å, Bi₂O₂ at 2.1 Å (the cut goes through a plane of GeO₄, and leaves it partly filled, with O)"], "other_endings": [], "bonding": "shortest distance across 2.09 Å (O–Sn, the film's atom first); contacts within 1.17 times their covalent radii and 0.7 Å of both atoms' shortest: O–Sn 1.7 per nm² at 2.09–2.35 Å, Ge–Sn 0.9 per nm² at 2.61 Å", "structure": {"cell_A": [[7.594, 7.594, 0.0], [-7.594, 7.594, 0.0], [0.0, 0.0, 57.6]], "symbols": "Sn O O Sn Sn O O Sn Sn O O Sn Sn O O Sn Sn O O Sn Sn O O Sn Sn O O Sn Sn O O Sn Sn O O Sn Sn O O Sn Sn O O Sn Sn O O Sn Sn O O Sn Sn O O Sn Sn O O Sn Sn O O Sn Sn O O Sn Sn O O Sn Sn O O Sn Sn O O Sn Sn O O Sn Sn O O Sn Sn O O Sn Sn O O Sn Sn O O Sn Sn O O Sn Sn O O Sn Sn O O Sn Sn O O Sn Sn O O Sn Sn O O Sn Sn O O Sn Sn O O Sn Sn O O Sn Sn O O Sn Sn O O Sn Sn O O Sn Sn O O Sn Sn O O Sn Sn O O Sn O Ge O O O O Bi Bi Ge O O O Bi Bi O O O O Ge Ge O O O O Bi Bi Ge O O O O Bi Bi O O O O Ge Ge O O O O Bi Bi Ge O O O O Bi Bi O O O O Ge Ge O O O O Bi Bi Ge O O O O Bi Bi O O O O Ge Ge O O O O Bi Bi Ge O O O O Bi Bi O O O O Ge Ge O O O O Bi Bi Ge O O O O Bi Bi O O O O Ge Ge O O O O Bi Bi Ge O O O Bi Bi O O O O Ge O", "substrate_atoms": 160, "positions_from_the_learned_potential_A": [[-3.8, 5.7, 7.11], [3.79, 11.4, 8.27], [-1.9, 5.7, 8.27], [-1.9, 3.8, 9.42], [-3.8, 5.7, 12.02], [-3.8, 3.8, 13.17], [-1.9, 5.7, 13.17], [-1.9, 3.8, 14.32], [-3.8, 5.7, 16.79], [-3.8, 3.8, 17.94], [-1.9, 5.7, 17.94], [-1.9, 3.8, 19.09], [-3.8, 5.7, 21.56], [-3.8, 3.8, 22.71], [-1.9, 5.7, 22.71], [-1.9, 3.8, 23.86], [-3.7, 5.89, 26.67], [-3.69, 3.94, 27.68], [-1.87, 5.86, 28.01], [-1.94, 3.83, 29.04], [-3.8, 9.5, 7.11], [-3.8, 7.6, 8.27], [-1.9, 9.5, 8.27], [-1.9, 7.6, 9.42], [-3.8, 9.49, 12.02], [-3.8, 7.59, 13.17], [-1.9, 9.49, 13.17], [-1.9, 7.59, 14.32], [-3.8, 9.49, 16.79], [-3.8, 7.59, 17.94], [-1.9, 9.49, 17.94], [-1.9, 7.59, 19.09], [-3.8, 9.49, 21.56], [-3.8, 7.59, 22.71], [-1.9, 9.49, 22.71], [-1.9, 7.59, 23.86], [-3.9, 9.47, 26.58], [-3.92, 7.73, 27.82], [-1.9, 9.72, 27.26], [-2.04, 7.39, 29.48], [-0.0, 1.9, 7.11], [7.59, 7.6, 8.27], [1.89, 1.9, 8.27], [-5.7, 7.6, 9.42], [0.0, 1.9, 12.02], [0.0, 0.0, 13.17], [1.9, 1.9, 13.17], [-5.7, 7.59, 14.32], [0.0, 1.9, 16.79], [0.0, 0.0, 17.94], [1.9, 1.9, 17.94], [-5.7, 7.59, 19.09], [0.0, 1.9, 21.56], [0.0, 0.0, 22.71], [1.9, 1.9, 22.71], [-5.7, 7.59, 23.86], [-0.12, 1.92, 26.57], [7.49, 7.52, 27.54], [1.7, 1.96, 27.7], [-5.8, 7.62, 28.88], [-0.0, 5.7, 7.11], [-0.01, 3.8, 8.27], [1.89, 5.7, 8.27], [1.89, 3.8, 9.42], [-0.0, 5.7, 12.02], [0.0, 3.8, 13.17], [1.9, 5.7, 13.17], [1.9, 3.8, 14.32], [-0.0, 5.7, 16.79], [0.0, 3.8, 17.94], [1.9, 5.7, 17.94], [1.9, 3.8, 19.09], [-0.0, 5.7, 21.56], [0.0, 3.8, 22.71], [1.9, 5.7, 22.71], [1.9, 3.8, 23.86], [-0.16, 5.72, 26.61], [-0.19, 3.82, 27.73], [1.8, 5.57, 27.6], [1.75, 3.77, 28.89], [-0.0, 9.5, 7.11], [-0.01, 7.6, 8.27], [1.89, 9.5, 8.27], [1.89, 7.6, 9.42], [0.0, 9.49, 12.02], [0.0, 7.59, 13.17], [1.9, 9.49, 13.17], [1.9, 7.59, 14.32], [0.0, 9.49, 16.79], [0.0, 7.59, 17.94], [1.9, 9.49, 17.94], [1.9, 7.59, 19.09], [0.0, 9.49, 21.56], [0.0, 7.59, 22.71], [1.9, 9.49, 22.71], [1.9, 7.59, 23.86], [-0.11, 9.48, 26.29], [0.25, 7.74, 27.47], [2.4, 9.45, 28.01], [2.02, 7.5, 28.41], [-0.0, 13.29, 7.11], [-0.01, 11.4, 8.27], [1.89, 13.29, 8.27], [1.89, 11.4, 9.42], [-0.0, 13.29, 12.02], [-0.0, 11.39, 13.17], [1.9, 13.29, 13.17], [1.9, 11.39, 14.32], [-0.0, 13.29, 16.79], [-0.0, 11.39, 17.94], [1.9, 13.29, 17.94], [1.9, 11.39, 19.09], [-0.0, 13.29, 21.56], [-0.0, 11.39, 22.71], [1.9, 13.29, 22.71], [1.9, 11.39, 23.86], [0.08, 13.24, 26.42], [0.27, 11.23, 27.49], [-5.69, 5.75, 27.63], [1.96, 11.46, 28.75], [3.79, 5.7, 7.11], [3.79, 3.8, 8.27], [5.69, 5.7, 8.27], [-1.9, 11.4, 9.42], [3.8, 5.7, 12.02], [3.8, 3.8, 13.17], [5.7, 5.7, 13.17], [-1.9, 11.39, 14.32], [3.8, 5.7, 16.79], [3.8, 3.8, 17.94], [5.7, 5.7, 17.94], [-1.9, 11.39, 19.09], [3.8, 5.7, 21.56], [3.8, 3.8, 22.71], [5.7, 5.7, 22.71], [-1.9, 11.39, 23.86], [3.87, 5.42, 26.5], [3.71, 3.72, 27.88], [-1.78, 13.02, 27.55], [-1.78, 11.22, 28.72], [3.79, 9.5, 7.11], [3.79, 7.6, 8.27], [5.69, 9.5, 8.27], [5.69, 7.6, 9.42], [3.8, 9.49, 12.02], [3.8, 7.59, 13.17], [-1.9, 1.9, 13.17], [5.7, 7.59, 14.32], [3.8, 9.49, 16.79], [3.8, 7.59, 17.94], [-1.9, 1.9, 17.94], [5.7, 7.59, 19.09], [3.8, 9.49, 21.56], [3.8, 7.59, 22.71], [-1.9, 1.9, 22.71], [5.7, 7.59, 23.86], [3.94, 9.61, 26.58], [3.88, 7.28, 27.58], [5.63, 9.4, 27.84], [5.74, 7.43, 28.83], [3.52, 10.53, 50.49], [3.39, 10.63, 48.87], [4.4, 7.71, 47.95], [3.61, 4.55, 48.25], [-0.31, 9.68, 46.83], [1.96, 10.72, 47.89], [1.06, 8.15, 47.58], [0.01, 11.87, 47.74], [4.11, 6.01, 47.45], [-2.93, 3.05, 47.67], [1.22, 13.64, 47.62], [-0.47, 6.74, 47.23], [5.78, 9.0, 46.92], [2.21, 3.33, 46.79], [-6.02, 8.85, 47.08], [0.03, 3.79, 46.88], [2.58, 6.32, 46.56], [-1.9, 13.21, 46.71], [-0.46, 5.33, 46.2], [-6.06, 7.23, 46.41], [1.46, 8.51, 45.55], [0.29, 11.8, 45.63], [-2.07, 5.48, 45.48], [-4.54, 6.79, 45.57], [-2.66, 7.96, 45.38], [-3.96, 4.33, 45.39], [0.48, 10.01, 45.12], [0.63, 5.53, 44.8], [0.26, 14.78, 45.13], [-2.53, 2.56, 45.05], [-4.03, 9.69, 45.01], [-1.27, 13.25, 44.63], [2.44, 6.73, 44.44], [5.09, 7.57, 44.69], [3.59, 4.79, 44.53], [-0.9, 9.47, 44.14], [1.89, 10.57, 44.08], [-4.18, 10.86, 43.7], [5.29, 9.02, 43.7], [-2.87, 7.62, 43.29], [-3.63, 4.66, 43.29], [-0.71, 1.69, 42.99], [1.81, 3.0, 43.0], [-6.49, 8.04, 42.83], [-0.0, 4.24, 42.83], [-3.25, 6.14, 42.41], [-2.99, 10.79, 42.43], [4.08, 9.09, 42.43], [1.4, 5.88, 42.39], [-0.3, 14.0, 42.39], [-1.35, 9.39, 41.99], [2.44, 10.49, 41.99], [1.2, 8.68, 41.83], [-0.11, 11.2, 41.83], [-4.73, 6.52, 41.54], [-1.77, 5.77, 41.53], [-0.41, 12.79, 41.11], [1.51, 7.09, 41.12], [-6.58, 8.5, 40.71], [0.08, 3.79, 40.71], [-1.99, 13.03, 40.38], [3.09, 6.85, 40.38], [4.91, 8.04, 40.23], [3.78, 4.24, 40.23], [0.55, 2.35, 39.82], [0.77, 12.97, 39.82], [0.33, 6.91, 39.82], [-2.48, 10.16, 39.81], [3.58, 9.73, 39.82], [-1.35, 5.58, 39.41], [-5.15, 6.71, 39.42], [-2.54, 7.4, 39.25], [-3.95, 4.89, 39.26], [-0.89, 1.87, 38.93], [1.99, 2.82, 38.93], [3.4, 10.9, 38.53], [-2.3, 8.98, 38.52], [4.73, 7.62, 38.11], [3.97, 4.66, 38.11], [-0.71, 9.28, 37.81], [1.81, 10.6, 37.82], [1.1, 8.04, 37.65], [-0.0, 11.83, 37.65], [4.35, 6.14, 37.23], [-2.99, 3.19, 37.25], [-3.51, 9.09, 37.25], [1.4, 13.48, 37.21], [-0.3, 6.41, 37.21], [-1.35, 1.79, 36.81], [2.44, 2.9, 36.81], [-6.39, 8.68, 36.65], [-0.11, 3.61, 36.65], [2.86, 6.6, 36.42], [-1.77, 13.34, 36.35], [-0.41, 5.2, 35.93], [-6.13, 7.07, 35.98], [1.01, 8.54, 35.55], [0.05, 11.42, 35.5], [-1.96, 5.47, 35.15], [-4.67, 6.87, 35.04], [-2.71, 7.99, 34.99], [-3.72, 4.16, 35.0], [0.55, 10.02, 34.54], [0.74, 5.44, 34.56], [0.22, 14.6, 34.7], [-2.23, 2.65, 34.42], [-4.05, 9.75, 34.61], [-1.49, 13.12, 34.27], [2.57, 7.01, 34.33], [4.94, 7.46, 34.14], [3.73, 5.0, 34.37], [-0.98, 9.13, 34.0], [2.34, 10.1, 34.07], [3.5, 3.51, 33.46], [5.32, 8.93, 33.2], [-2.99, 7.59, 32.85], [-3.81, 4.74, 32.85], [-0.7, 1.18, 32.44], [1.91, 3.29, 32.73], [-6.35, 8.35, 33.21], [0.29, 4.67, 32.53], [-3.96, 6.34, 32.06], [-2.75, 11.16, 32.38], [4.1, 9.1, 32.0], [1.86, 6.03, 32.08], [-1.21, 9.69, 31.96], [2.44, 10.51, 31.95], [1.03, 8.71, 31.64], [0.27, 10.98, 32.85], [-5.68, 6.75, 32.03], [-3.46, 6.15, 30.4], [1.18, 7.15, 30.86], [-0.38, 6.32, 30.7]], "relaxed_positions_A": [[-3.8, 5.7, 7.11], [3.79, 11.4, 8.27], [-1.9, 5.7, 8.27], [-1.9, 3.8, 9.42], [-3.8, 5.7, 12.02], [-3.8, 3.8, 13.17], [-1.9, 5.7, 13.17], [-1.9, 3.8, 14.32], [-3.8, 5.7, 16.79], [-3.8, 3.8, 17.94], [-1.9, 5.7, 17.94], [-1.9, 3.8, 19.09], [-3.8, 5.7, 21.56], [-3.8, 3.8, 22.71], [-1.9, 5.7, 22.71], [-1.9, 3.8, 23.86], [-3.7, 5.89, 26.59], [-3.7, 3.92, 27.59], [-1.87, 5.84, 27.96], [-1.94, 3.8, 28.94], [-3.8, 9.5, 7.11], [-3.8, 7.6, 8.27], [-1.9, 9.5, 8.27], [-1.9, 7.6, 9.42], [-3.8, 9.49, 12.02], [-3.8, 7.59, 13.17], [-1.9, 9.49, 13.17], [-1.9, 7.59, 14.32], [-3.8, 9.49, 16.79], [-3.8, 7.59, 17.94], [-1.9, 9.49, 17.94], [-1.9, 7.59, 19.09], [-3.8, 9.49, 21.56], [-3.8, 7.59, 22.71], [-1.9, 9.49, 22.71], [-1.9, 7.59, 23.86], [-3.88, 9.47, 26.47], [-3.9, 7.73, 27.74], [-1.89, 9.72, 27.19], [-2.06, 7.38, 29.41], [-0.0, 1.9, 7.11], [7.59, 7.6, 8.27], [1.89, 1.9, 8.27], [-5.7, 7.6, 9.42], [0.0, 1.9, 12.02], [0.0, 0.0, 13.17], [1.9, 1.9, 13.17], [-5.7, 7.59, 14.32], [0.0, 1.9, 16.79], [0.0, 0.0, 17.94], [1.9, 1.9, 17.94], [-5.7, 7.59, 19.09], [0.0, 1.9, 21.56], [0.0, 0.0, 22.71], [1.9, 1.9, 22.71], [-5.7, 7.59, 23.86], [-0.12, 1.9, 26.46], [7.51, 7.52, 27.48], [1.72, 1.96, 27.6], [-5.8, 7.63, 28.79], [-0.0, 5.7, 7.11], [-0.01, 3.8, 8.27], [1.89, 5.7, 8.27], [1.89, 3.8, 9.42], [0.0, 5.7, 12.02], [0.0, 3.8, 13.17], [1.9, 5.7, 13.17], [1.9, 3.8, 14.32], [0.0, 5.7, 16.79], [0.0, 3.8, 17.94], [1.9, 5.7, 17.94], [1.9, 3.8, 19.09], [0.0, 5.7, 21.56], [0.0, 3.8, 22.71], [1.9, 5.7, 22.71], [1.9, 3.8, 23.86], [-0.17, 5.72, 26.54], [-0.2, 3.79, 27.64], [1.79, 5.57, 27.53], [1.76, 3.75, 28.78], [-0.0, 9.5, 7.11], [-0.01, 7.6, 8.27], [1.89, 9.5, 8.27], [1.89, 7.6, 9.42], [0.0, 9.49, 12.02], [0.0, 7.59, 13.17], [1.9, 9.49, 13.17], [1.9, 7.59, 14.32], [0.0, 9.49, 16.79], [0.0, 7.59, 17.94], [1.9, 9.49, 17.94], [1.9, 7.59, 19.09], [0.0, 9.49, 21.56], [0.0, 7.59, 22.71], [1.9, 9.49, 22.71], [1.9, 7.59, 23.86], [-0.09, 9.47, 26.23], [0.22, 7.72, 27.43], [2.36, 9.44, 27.91], [2.0, 7.49, 28.38], [-0.0, 13.29, 7.11], [-0.01, 11.4, 8.27], [1.89, 13.29, 8.27], [1.89, 11.4, 9.42], [0.0, 13.29, 12.02], [0.0, 11.39, 13.17], [1.9, 13.29, 13.17], [1.9, 11.39, 14.32], [0.0, 13.29, 16.79], [0.0, 11.39, 17.94], [1.9, 13.29, 17.94], [1.9, 11.39, 19.09], [0.0, 13.29, 21.56], [0.0, 11.39, 22.71], [1.9, 13.29, 22.71], [1.9, 11.39, 23.86], [0.08, 13.24, 26.34], [0.25, 11.25, 27.44], [-5.68, 5.75, 27.56], [1.96, 11.46, 28.68], [3.79, 5.7, 7.11], [3.79, 3.8, 8.27], [5.69, 5.7, 8.27], [-1.9, 11.4, 9.42], [3.8, 5.7, 12.02], [3.8, 3.8, 13.17], [5.7, 5.7, 13.17], [-1.9, 11.39, 14.32], [3.8, 5.7, 16.79], [3.8, 3.8, 17.94], [5.7, 5.7, 17.94], [-1.9, 11.39, 19.09], [3.8, 5.7, 21.56], [3.8, 3.8, 22.71], [5.7, 5.7, 22.71], [-1.9, 11.39, 23.86], [3.86, 5.44, 26.41], [3.72, 3.73, 27.76], [-1.78, 13.04, 27.49], [-1.78, 11.23, 28.62], [3.79, 9.5, 7.11], [3.79, 7.6, 8.27], [5.69, 9.5, 8.27], [5.69, 7.6, 9.42], [3.8, 9.49, 12.02], [3.8, 7.59, 13.17], [-1.9, 1.9, 13.17], [5.7, 7.59, 14.32], [3.8, 9.49, 16.79], [3.8, 7.59, 17.94], [-1.9, 1.9, 17.94], [5.7, 7.59, 19.09], [3.8, 9.49, 21.56], [3.8, 7.59, 22.71], [-1.9, 1.9, 22.71], [5.7, 7.59, 23.86], [3.91, 9.6, 26.49], [3.86, 7.26, 27.56], [5.62, 9.38, 27.73], [5.74, 7.42, 28.74], [3.51, 10.55, 50.43], [3.38, 10.66, 48.81], [4.4, 7.73, 47.88], [3.6, 4.57, 48.19], [-0.32, 9.7, 46.77], [1.96, 10.74, 47.82], [1.05, 8.17, 47.52], [0.0, 11.89, 47.68], [4.1, 6.03, 47.39], [-2.94, 3.07, 47.61], [1.21, 13.66, 47.56], [-0.48, 6.76, 47.17], [5.78, 9.03, 46.85], [2.2, 3.36, 46.73], [-6.02, 8.87, 47.02], [0.03, 3.82, 46.82], [2.57, 6.34, 46.5], [-1.91, 13.23, 46.65], [-0.47, 5.36, 46.14], [-6.06, 7.25, 46.35], [1.46, 8.53, 45.49], [0.28, 11.82, 45.57], [-2.08, 5.5, 45.42], [-4.55, 6.81, 45.51], [-2.67, 7.99, 45.31], [-3.97, 4.35, 45.33], [0.47, 10.04, 45.06], [0.62, 5.55, 44.74], [0.26, 14.8, 45.07], [-2.54, 2.58, 44.99], [-4.04, 9.71, 44.95], [-1.28, 13.27, 44.57], [2.43, 6.75, 44.38], [5.08, 7.59, 44.63], [3.59, 4.81, 44.46], [-0.91, 9.49, 44.08], [1.89, 10.59, 44.02], [-4.19, 10.88, 43.64], [5.28, 9.04, 43.64], [-2.87, 7.64, 43.23], [-3.63, 4.68, 43.22], [-0.72, 1.71, 42.93], [1.81, 3.02, 42.94], [-6.5, 8.06, 42.77], [-0.01, 4.26, 42.77], [-3.26, 6.16, 42.35], [-2.99, 10.81, 42.37], [4.08, 9.12, 42.36], [1.39, 5.91, 42.33], [-0.31, 14.02, 42.32], [-1.35, 9.41, 41.93], [2.43, 10.52, 41.93], [1.2, 8.7, 41.77], [-0.12, 11.23, 41.76], [-4.74, 6.54, 41.48], [-1.77, 5.79, 41.47], [-0.42, 12.81, 41.05], [1.5, 7.11, 41.06], [-6.59, 8.52, 40.65], [0.07, 3.81, 40.65], [-2.0, 13.05, 40.32], [3.08, 6.87, 40.32], [4.9, 8.06, 40.17], [3.77, 4.27, 40.17], [0.54, 2.37, 39.76], [0.76, 12.99, 39.76], [0.32, 6.93, 39.76], [-2.49, 10.18, 39.75], [3.58, 9.75, 39.76], [-1.36, 5.6, 39.35], [-5.15, 6.73, 39.35], [-2.55, 7.42, 39.19], [-3.96, 4.91, 39.2], [-0.9, 1.89, 38.87], [1.98, 2.84, 38.87], [3.39, 10.92, 38.47], [-2.31, 9.0, 38.46], [4.72, 7.64, 38.05], [3.96, 4.68, 38.04], [-0.72, 9.3, 37.75], [1.81, 10.62, 37.76], [1.09, 8.06, 37.59], [-0.01, 11.86, 37.59], [4.34, 6.16, 37.17], [-2.99, 3.22, 37.19], [-3.52, 9.12, 37.18], [1.39, 13.5, 37.15], [-0.31, 6.43, 37.14], [-1.35, 1.81, 36.75], [2.43, 2.92, 36.75], [-6.4, 8.7, 36.59], [-0.12, 3.63, 36.58], [2.84, 6.62, 36.36], [-1.78, 13.36, 36.3], [-0.41, 5.23, 35.86], [-6.13, 7.1, 35.91], [0.98, 8.56, 35.5], [0.03, 11.43, 35.46], [-1.96, 5.49, 35.09], [-4.68, 6.89, 34.99], [-2.72, 8.02, 34.92], [-3.73, 4.2, 34.95], [0.54, 10.03, 34.49], [0.74, 5.47, 34.51], [0.21, 14.63, 34.64], [-2.24, 2.69, 34.39], [-4.07, 9.78, 34.56], [-1.5, 13.16, 34.21], [2.57, 7.03, 34.27], [4.95, 7.49, 34.14], [3.72, 5.03, 34.32], [-0.99, 9.16, 33.93], [2.33, 10.12, 34.04], [3.48, 3.53, 33.41], [5.32, 8.96, 33.19], [-3.01, 7.63, 32.78], [-3.76, 4.76, 32.81], [-0.69, 1.21, 32.43], [1.87, 3.3, 32.7], [-6.33, 8.35, 33.14], [0.26, 4.69, 32.49], [-3.95, 6.34, 32.01], [-2.77, 11.16, 32.33], [4.08, 9.09, 31.99], [1.87, 6.02, 32.04], [-1.21, 9.72, 31.89], [2.44, 10.53, 31.92], [1.07, 8.72, 31.61], [0.27, 11.0, 32.8], [-5.69, 6.71, 31.99], [-3.46, 6.14, 30.34], [1.19, 7.15, 30.83], [-0.38, 6.35, 30.71]], "largest_force_eV_per_A": 0.068}, "notes_on_the_results": {"warnings": ["r²SCAN all but closes SnO's gap, so its edges are less sure.", "Bi₄Ge₃O₁₂'s bare levels, and so the dipole, are those of its partly filled plane, and may be far from a real surface's. So may the line-up, where the crystals hardly bond.", "The joined cell has rearranged, moving an atom of O in Bi₄Ge₃O₁₂ by 1.9 Å, and another search could end elsewhere.", "The crystals have begun to react or mix, and the values include that. These atoms have lost at least half of their shortest bonds to their own crystal, and are bonded to the other: 1 Sn of SnO (from O to O).", "Alone, the slab of Bi₄Ge₃O₁₂ has rearranged, moving an atom of O by 3.1 Å. Its bare levels are that slab's, and the work is measured against it.", "The joined cell is the search's own, and wasn't started again from the lower bare film, so it may not be the lowest. A lower one would have a higher work, and could have another line-up and dipole.", "The comparison with measurements had each search's own bare slabs and joined cell, so it doesn't test a work that is found this way.", "The comparison with measurements had no search of the whole zone, and took every spin–orbit shift from r²SCAN, so it doesn't test how the edges of SnO and Bi₄Ge₃O₁₂ are found here."], "why_null": "Values of interface_dipole_eV that aren't known to be sound are left out."}, "run_times": ["structure search with the learned potential PET-MAD and D3 (293 atoms): 1,108 s on 16 vCPUs (AMD EPYC).", "r²SCAN+rVV10 potentials and edges of a bulk crystal in our DFT code, 2 runs (4 to 38 atoms): 7 to 28 s each on 16 vCPUs (AMD EPYC, Intel Xeon).", "HSE06 band edges of a bulk crystal in our DFT code (4 atoms): 8 s on 16 vCPUs (AMD EPYC).", "HSE06 band edges of a bulk crystal in our DFT code (38 atoms): 45 s on 60 vCPUs (AMD EPYC).", "r²SCAN+rVV10 relaxation of a slab in our DFT code, 3 runs (133 to 293 atoms): 150 to 2,172 s each on 16 vCPUs (Intel Xeon).", "r²SCAN+rVV10 single point of a slab in our DFT code, 3 runs (133 to 293 atoms): 137 to 276 s each on 16 vCPUs (AMD EPYC, Intel Xeon).", "r²SCAN+rVV10 relaxation of the film that starts from the table's slab in our DFT code (133 atoms): 270 s on 16 vCPUs (Intel Xeon).", "r²SCAN+rVV10 single point of the film that starts from the table's slab in our DFT code (133 atoms): 160 s on 16 vCPUs (Intel Xeon).", "HSE06 band edges of SnO, at listed points and over the zone, in our DFT code (4 atoms): 9 s on 16 vCPUs (AMD EPYC).", "HSE06 band edges of SnO over the zone, without and with spin–orbit coupling, each started from r²SCAN, in our DFT code (4 atoms): 87 s on 16 vCPUs (Intel Xeon).", "HSE06 band edges of Bi₄Ge₃O₁₂, at listed points and over the zone, in our DFT code (38 atoms): 43 s on 16 vCPUs (AMD EPYC).", "HSE06 band edges of Bi₄Ge₃O₁₂ over the zone, without and with spin–orbit coupling, each started from r²SCAN, in our DFT code (38 atoms): 4,048 s on 16 vCPUs (Intel Xeon)."]}